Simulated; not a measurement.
{"formula": "Bi2MgO4", "space_group": "P4_2/mbc", "property": "Bader charges", "method": {"name": "r²SCAN, with Bader's analysis of the density", "program": "our DFT code", "known_error": "In our tests on over 100 crystals, our DFT code's and VASP's mean charges of an element differed by 0.01 e in the median, and by about 0.3 e at most, in perchlorates, where our DFT code's match a calculation with all the electrons."}, "notes": ["Sites are numbered by element in the order of the structure's list, and are given only where an element's atoms differ by 0.05 e or more.", "A Bader charge is not an oxidation state: in a salt it's usually smaller, and in an alloy it also counts how the atoms share the space.", "Our own script averages the atoms' charges, and gives any maximum of the density on a bond between two like atoms of a non-metal or metalloid to those atoms.", "The values leave out spin–orbit coupling.", "The remaining notes are on the crystal's structure and ground state.", "With spin–orbit coupling a gap in r²SCAN is usually too narrow, so it needn't be nearer the real one than the gap without."], "caution": "The crystal's structure or ground state is in some doubt; see the notes after the results.", "structure": {"cell": {"a": 8.553, "c": 6.183}, "sites": [["Bi", "8h", 0.1612, 0.1697, 0], ["Mg", "4d", 0, 0.5, 0.25], ["O", "8g", 0.173, 0.673, 0.25], ["O", "8h", 0.1392, 0.4085, 0]], "relaxed_in": "r²SCAN", "starting_structure": "a guess, made by putting other elements into another crystal's structure, and relaxing or resizing it with learned potentials"}, "values": {"mean_charges_e": {"Bi": 1.78, "Mg": 1.76, "O": -1.33}, "charges_of_unlike_sites_e": {"O1": -1.28, "O2": -1.38}, "mean_basin_volumes_Å3": {"Bi": 24.3, "Mg": 4.7, "O": 14.9}}, "ground_state": {"method": "r²SCAN", "program": "our DFT code", "energy_above_hull_meV_per_atom": 10, "magnetic_order": "none"}, "notes_on_the_results": {"notes": ["The remaining notes are on the crystal's structure and ground state.", "Learned potentials relaxed some other structures of this formula and put them higher, and DFT didn't calculate them, so one may still be lower.", "Without spin–orbit coupling, a wide gap in r²SCAN of an oxide of Bi is typically within about 10% of the measured edge of absorption."]}, "run_times": {"this_property": ["Our DFT code, r²SCAN single point with Bader charges (28 atoms, 90 k-points): 32 s on 4 vCPUs (AMD EPYC)."]}}